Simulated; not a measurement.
{"formula": "Eu2GeI6", "space_group": "P-31m", "property": "magnetic ground state among collinear orders", "method": {"name": "r²SCAN+rVV10", "program": "dft", "known_error": "On compounds whose moments are Eu's in our tests, it told rightly whether a magnet has a net moment or is an antiferromagnet in 40 of 65, gave a net moment to 25 of the 51 antiferromagnets, and gave moments to all 6 that have no magnetic order. Its competing phases and elements may have used any of our builds. Put on one zero, their energies agreed within 0.13 meV per atom in nine of ten, but about one magnetic run in fifty ended in another state."}, "notes": ["The moments are spins alone, and a site's is that within a sphere whose radius is about 0.4 of its atom's shortest bond.", "The values with spin–orbit coupling rest on a further run, with no atom moved and the spins started along c. All the others leave it out.", "r²SCAN can make the volume of a compound of divalent Eu 5% too small.", "r²SCAN puts europium's filled 4f states too high, so the real gap may be much wider than r²SCAN's.", "With spin–orbit coupling a gap in r²SCAN+rVV10 is usually too narrow, so it needn't be nearer the real one than the gap without."], "caution": "Some of these results are doubtful; see the notes after them.", "structure": {"cell": {"a": 7.82, "c": 6.978}, "sites": [["Eu", "2c", "1/3", "2/3", 0], ["Ge", "1a", 0, 0, 0], ["I", "6k", 0.314, 0, 0.2554]], "relaxed_in": "r²SCAN+rVV10", "starting_structure": "a guess, made by putting other elements into another crystal's structure, and relaxing or resizing it with learned potentials"}, "values": {"magnetic_order": "ferromagnetic", "kind_of_order_is_decided_in_this_method": false, "net_moment_μB_per_formula_unit": 14.0, "magnetisation_T": 0.44, "site_moments_μB": {"Eu": 6.92}, "with_spin_orbit": {"sizes_of_spin_moments_μB": {"Eu": 6.9}, "net_spin_moment_μB_per_formula_unit": 13.96}, "without_it_on_the_same_k_points": {"sizes_of_spin_moments_μB": {"Eu": 6.92}, "net_spin_moment_μB_per_formula_unit": 14.0}, "list_of_orders": [{"order": "spins opposed in none of the Eu–Eu pairs at 4.51 Å and all at 6.98 Å", "energy_meV_per_magnetic_atom": -0.1}, {"order": "parallel spins", "energy_meV_per_magnetic_atom": 0}, {"order": "spins opposed in 1/3 of the Eu–Eu pairs at 4.51 Å and none at 6.98 Å", "energy_meV_per_magnetic_atom": 1.6}, {"order": "spins opposed in 1/3 of the Eu–Eu pairs at 4.51 Å and all at 6.98 Å", "energy_meV_per_magnetic_atom": 1.7}, {"order": "spins opposed in all of the Eu–Eu pairs at 4.51 Å and all at 6.98 Å", "energy_meV_per_magnetic_atom": 5.0}]}, "ground_state": {"method": "r²SCAN+rVV10", "program": "dft", "energy_above_hull_meV_per_atom": 18}, "notes_on_the_results": {"notes": ["By their coarse meshes of k-points, the list's energies can be several meV off.", "The magnetic order is undecided, since the lowest states are too close to rank with confidence. One of them has opposed spins and no net moment, and the values are for another.", "No state is clearly lower than this one, of those found from 12 collinear starts. The list's distances and energies, per Eu, are from rougher runs with fewer k-points, on the structure relaxed from parallel spins. With the full k-points, and relaxed only where that promised a gain, the best other state lies 0.1 meV per Eu lower. That is so slight that parallel spins are shown by convention. The list leaves out further states, from +3.4 up."]}}